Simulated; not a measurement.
{"property": "how strain changes a point defect's energies", "host": "bixbyite Y2O3", "formula": "Y2O3", "defect": "Al on a site of Y paired with Al on a site of Y", "symbol": "Al_Y–Al_Y", "method": "Plane-wave PAW DFT, in a supercell of 160 sites with one k-point away from Γ, Gaussian smearing of 0.01 eV and no symmetry, at 0 K and without vibrations, dispersion or spin–orbit coupling. Each charge starts from its own lowest site, structure and spin, which a search of many sites, rebonded shapes and random moves had found in r²SCAN and HSE06, without strain and with an older build. HSE06 relaxed the atoms to 0.005 eV/Å without strain, and to 0.01 at each strain of the series. DD-r²SCAN and r²SCAN each moved the atoms again, without strain. Each method has its own lattice and elastic constants, and its cutoff's middle is 510 eV in HSE06, 570 eV in DD-r²SCAN and 570 eV in r²SCAN. DD-r²SCAN is a dielectric-dependent global hybrid on r²SCAN, whose 26.7% of exact exchange is the inverse of r²SCAN's optical permittivity. Each relaxed cell was searched for lower electronic states, with an open shell's net spin held. A strained one starts from the unstrained structure and magnetic order, so another form may come lower under strain. Dipoles come from the stress less the perfect supercell's, averaged over the defect's own symmetry. Charged formation energies have Kumagai and Oba's correction, with r²SCAN's static permittivity and its slope in the strain. Their dipoles take the band edge's own slope, in place of the program's estimated offset.", "known_error": "Against measurements, and as a share of their mean size, HSE06 missed the volumes of 12 dopants in Si, Ge, GaAs and diamond by 20% on average, the pressure shifts of 16 levels in Si, Ge, GaAs and InP by 19%, and the traceless dipoles of 6 defects in Si and diamond by 26%, with every clear sign right. Most of those levels' shifts are largely the band's own. No other host was checked, and so no oxide or nitride.", "definitions": "Strain and stress are positive in tension. The conventional cell's a lies along x and its b in the plane of x and y, and tensors are listed as xx, yy, zz, yz, xz and xy. The elastic dipole is minus the formation energy's slope in the strain, with the atoms' chemical potentials fixed. The relaxation volume is that energy's slope in the pressure, where 1 Å³ is 6.24 meV/GPa. It's the crystal's change of volume at a fixed number of sites. An atom's listed neighbours are only its nearest, and may leave out bonds that are over about a tenth longer. A charged defect's values depend on where its electrons go, and have the Fermi level tied to the valence band's top unless they name the conduction band. Where a strain splits either edge, dipoles and slopes take its mean, while the series takes the highest valence state and the lowest conduction one. Under biaxial strain the crystal is a film on the named plane with a free face, and under uniaxial stress a bar along the named direction with free sides, both by linear elasticity. Slopes are for the printed orientation under each equivalent plane or direction. The series takes at each sign the one that lowers the energy most, as if the defect could turn. Each charge is oriented and turned by itself, so the difference of two charges' printed slopes needn't be a level's. The values hold only for the printed form and its copies under the host's symmetry. Any form on an unlike site or along an unlike bond wasn't strained, though it can lie close in energy and have slopes of the other sign.", "notes": ["By the search it can also take the charge +1 and +2, at which it wasn't strained.", "All the methods share a supercell and k-point that needn't have the host's symmetry. Where an unpaired electron has nearly equal orbitals to choose from, that can pick one or turn the dipole.", "In HSE06 the charge -1 has a carrier that is only weakly bound, and spreads over many atoms. Its dipole's shape and axis may follow the supercell and its k-point, so those, its slopes and its series away from pure pressure are unreliable in every method.", "At a volume change of -1.5% in HSE06, the charge -1 may have changed its form, as an atom moved 0.33 Å and its energy is 19 meV lower than the stresses account for.", "At a biaxial strain of -2% in HSE06, the charge -1 may have changed its form, as an atom moved 0.35 Å.", "At a biaxial strain of -1% in HSE06, the charge -1 may have changed its form, as an atom moved 0.33 Å and its energy is 30 meV lower than the stresses account for.", "At a uniaxial strain of -1% in HSE06, the charge -1 may have changed its form, as an atom moved 0.32 Å."], "host_crystal": {"space_group": "Ia-3", "a_b_c_Å": {"HSE06": [10.587, 10.587, 10.587], "DD-r²SCAN": [10.566, 10.566, 10.566], "r²SCAN": [10.609, 10.609, 10.609]}, "volume_per_atom_Å3": {"HSE06": 14.83, "DD-r²SCAN": 14.75, "r²SCAN": 14.93}, "bulk_modulus_GPa": {"HSE06": 149, "DD-r²SCAN": 156, "r²SCAN": 149}, "elastic_constants_in_HSE06_GPa": {"C11": 226, "C12": 110, "C44": 76}, "band_gap_eV": {"HSE06": 5.69, "DD-r²SCAN": 6.87, "r²SCAN": 4.67}, "gap_under_pressure_meV_per_GPa": {"HSE06": 28.9, "DD-r²SCAN": 29.2, "r²SCAN": 27.2}, "dipole_to_add_per_unit_charge_for_the_conduction_band_in_HSE06_eV": [4.3, 4.3, 4.3, 0.0, 0.0, 0.0]}, "states": [{"charge": 0, "net_spin_μB": 0, "structure_in_HSE06": {"point_group_within_0.1_Å": "1", "in_words": "One Al has 5 O at 1.85 to 2.05 Å, and lies 0.39 Å from a site of Y, which in the perfect crystal has 6 neighbours at a mean 2.28 Å. One Al has 4 O at 1.82 to 1.89 Å, and lies 0.33 Å from a site of Y, which in the perfect crystal has 6 neighbours at a mean 2.28 Å. The host's other largest moves are O by 0.71 Å, O by 0.57 Å, O by 0.53 Å and O by 0.38 Å.", "nearest_atoms_Å": ["Al -1.45 -1.43 0.17", "Al 1.44 1.43 -0.17", "O 0.80 0.28 -1.42", "O 2.64 2.50 -1.04", "O 2.55 0.35 0.86", "O -2.66 -2.27 1.27", "O -0.58 -0.24 1.31", "O 0.55 2.57 1.05", "O -2.37 -0.03 -0.89", "O -2.03 -2.60 -1.33", "O 0.02 -2.71 0.78"]}, "Bader_charges_and_volumes_in_HSE06": "Al +2.56 e and 4.0 Å³; Al +2.55 e and 3.8 Å³; the perfect host's O -1.49 e and 16.2 Å³; the perfect host's Y +2.23 e and 12.8 Å³", "elastic_dipole_eV": {"HSE06": [-26.6, -18.6, -25.4, -2.9, -4.7, 4.1], "DD-r²SCAN": [-28.5, -20.2, -27.3, -3.0, -4.8, 4.4], "r²SCAN": [-27.0, -19.1, -25.8, -2.9, -4.5, 4.2]}, "relaxation_volume_Å3": {"HSE06": -25.3, "DD-r²SCAN": -26.0, "r²SCAN": -25.8}, "slopes_of_the_formation_energy": {"meV_per_%_of_biaxial_strain": {"(0 0 1)": {"HSE06": 204, "DD-r²SCAN": 215, "r²SCAN": 202}, "(0 1 0)": {"HSE06": 337, "DD-r²SCAN": 356, "r²SCAN": 336}, "(1 0 0)": {"HSE06": 180, "DD-r²SCAN": 190, "r²SCAN": 177}}, "meV_per_%_of_strain_under_uniaxial_stress": {"[1 1 0]": {"HSE06": 33, "DD-r²SCAN": 34, "r²SCAN": 31}, "[1 -1 0]": {"HSE06": 131, "DD-r²SCAN": 140, "r²SCAN": 132}, "[1 0 -1]": {"HSE06": 79, "DD-r²SCAN": 87, "r²SCAN": 82}, "[1 0 1]": {"HSE06": 192, "DD-r²SCAN": 202, "r²SCAN": 188}, "[0 1 -1]": {"HSE06": 37, "DD-r²SCAN": 41, "r²SCAN": 37}, "[0 1 1]": {"HSE06": 107, "DD-r²SCAN": 113, "r²SCAN": 106}}}}, {"charge": -1, "net_spin_μB": 1, "structure_in_HSE06": {"point_group_within_0.04_Å": "1", "in_words": "One Al has 4 O at 1.82 to 1.86 Å, and lies 0.48 Å from a site of Y, which in the perfect crystal has 6 neighbours at a mean 2.28 Å. One Al has 4 O at 1.81 to 1.89 Å, and lies 0.34 Å from a site of Y, which in the perfect crystal has 6 neighbours at a mean 2.28 Å. The host's other largest moves are O by 0.71 Å, O by 0.63 Å, O by 0.55 Å and O by 0.46 Å.", "nearest_atoms_Å": ["Al -1.53 -1.35 0.15", "Al 1.53 1.35 -0.15", "O 0.86 0.24 -1.41", "O -0.51 -0.37 1.28", "O 2.72 2.44 -1.01", "O -2.59 -2.30 1.31", "O 2.62 0.27 0.87", "O -2.35 -0.03 -0.88", "O -1.86 -2.59 -1.21", "O 0.62 2.49 1.05"]}, "elastic_dipole_eV": {"HSE06": [-19.4, -15.0, -19.4, -4.0, -4.2, 0.3], "DD-r²SCAN": [-21.3, -16.5, -21.3, -4.1, -4.4, 0.7], "r²SCAN": [-23.7, -16.4, -23.1, -2.7, -3.8, 2.8]}, "relaxation_volume_Å3": {"HSE06": -19.3, "DD-r²SCAN": -20.2, "r²SCAN": -22.6}, "relaxation_volume_with_the_Fermi_level_at_the_conduction_band_Å3": {"HSE06": -23.9, "DD-r²SCAN": -24.9, "r²SCAN": -27.0}, "slopes_of_the_formation_energy": {"meV_per_%_of_biaxial_strain": {"(0 0 1), (1 0 0)": {"HSE06": 154, "DD-r²SCAN": 165, "r²SCAN": 163}, "(0 1 0)": {"HSE06": 242, "DD-r²SCAN": 261, "r²SCAN": 302}}, "meV_per_%_of_strain_under_uniaxial_stress": {"[1 1 0]": {"HSE06": 58, "DD-r²SCAN": 59, "r²SCAN": 34}, "[1 -1 0]": {"HSE06": 66, "DD-r²SCAN": 75, "r²SCAN": 102}, "[1 0 -1]": {"HSE06": 47, "DD-r²SCAN": 54, "r²SCAN": 75}, "[1 0 1]": {"HSE06": 147, "DD-r²SCAN": 157, "r²SCAN": 167}, "[0 1 -1]": {"HSE06": 14, "DD-r²SCAN": 18, "r²SCAN": 31}, "[0 1 1]": {"HSE06": 109, "DD-r²SCAN": 115, "r²SCAN": 95}}}}], "levels": [{"transition": "(0/-1)", "above_the_valence_band_eV": {"HSE06": 5.22, "DD-r²SCAN": 5.97, "r²SCAN": 4.41}, "growth_of_its_distance_from_the_valence_band_meV_per_GPa": {"HSE06": 38, "DD-r²SCAN": 36, "r²SCAN": 20}, "growth_of_its_distance_from_the_conduction_band_meV_per_GPa": {"HSE06": -9, "DD-r²SCAN": -7, "r²SCAN": 7}}], "agreement_of_the_methods": "Each of the defect's volumes and slopes has 3 methods. Of the 22 that aren't close to zero, they differ on the sign of 1 (the shift of (0/-1) from the conduction band), and their range is a median 11% of the largest size. They agree on the order of the charges' volumes.", "series_in_HSE06": {"hydrostatic_pressure": {"volume_change_%": [-1.5, 0.0, 1.5], "pressure_GPa": [2.31, 0.0, -2.16], "band_gap_eV": [5.75, 5.685, 5.621], "charge_0": {"change_in_formation_energy_meV": [-365, 0, 340], "mean_distance_from_Al_to_its_5_nearest_O_Å": [1.935, 1.944, 1.954], "mean_distance_from_Al_to_its_4_nearest_O_Å": [1.843, 1.847, 1.852]}, "charge_-1": {"change_in_formation_energy_meV": [-320, 0, 253], "mean_distance_from_Al_to_its_4_nearest_O_Å": [1.865, 1.844, 1.845]}, "(0/-1)_above_the_valence_band_eV": [5.266, 5.221, 5.134]}, "biaxial_strain_on_(0 0 1)_unless_another_is_named": {"strain_%": [-2.0, -1.0, 0.0, 1.0, 2.0], "stress_GPa": [-4.82, -2.34, 0.0, 2.22, 4.31], "volume_change_per_unit_strain": 1.02, "band_gap_eV": [5.732, 5.714, 5.685, 5.617, 5.537], "rise_of_the_valence_top_beyond_its_mean_slope_meV": [33, 13, 0, 23, 56], "charge_0": {"plane": ["(0 1 0)", "(0 1 0)", null, "(1 0 0)", "(1 0 0)"], "change_in_formation_energy_meV": [-698, -343, 0, 170, 318], "mean_distance_from_Al_to_its_5_nearest_O_Å": [1.927, 1.935, 1.944, 1.95, 1.954], "mean_distance_from_Al_to_its_4_nearest_O_Å": [1.837, 1.842, 1.847, 1.851, 1.854]}, "charge_-1": {"plane": ["(0 1 0)", "(0 1 0)", null, "(1 0 0)", "(1 0 0)"], "change_in_formation_energy_meV": [-655, -320, 0, 124, 221], "mean_distance_from_Al_to_its_4_nearest_O_Å": [1.864, 1.868, 1.844, 1.847, 1.851]}, "(0/-1)_above_the_valence_band_eV": [5.264, 5.245, 5.221, 5.175, 5.124]}, "uniaxial_stress_along_[1 1 0]_unless_another_is_named": {"strain_%": [-1.0, 0.0, 1.0], "stress_GPa": [-1.86, 0.0, 1.8], "volume_change_per_unit_strain": 0.41, "band_gap_eV": [5.696, 5.685, 5.658], "rise_of_the_valence_top_beyond_its_mean_slope_meV": [5, 0, 8], "charge_0": {"direction": ["[1 0 1]", null, "[1 1 0]"], "change_in_formation_energy_meV": [-195, 0, 27], "mean_distance_from_Al_to_its_5_nearest_O_Å": [1.939, 1.944, 1.944], "mean_distance_from_Al_to_its_4_nearest_O_Å": [1.847, 1.847, 1.847]}, "charge_-1": {"direction": ["[1 0 1]", null, "[0 1 -1]"], "change_in_formation_energy_meV": [-178, 0, 0], "mean_distance_from_Al_to_its_4_nearest_O_Å": [1.869, 1.844, 1.842]}, "(0/-1)_above_the_valence_band_eV": [5.238, 5.221, 5.194]}}, "run_times": ["HSE06 relaxation and search for lower states of the perfect supercell, in the DFT code (160 atoms): 39 s on one H200.", "HSE06 relaxation and search for lower states, in the DFT code, 3 runs (160 atoms): 39 to 60 s each on one H100.", "HSE06 relaxations and searches for lower states under strain of the perfect supercell, in the DFT code, 4 runs (160 atoms): 63 to 134 s each on one H200.", "HSE06 relaxations and searches for lower states under strain of the perfect supercell, in the DFT code, 2 runs (160 atoms): 76 to 123 s each on one H100.", "HSE06 relaxations and searches for lower states under strain, in the DFT code, 2 runs (160 atoms): 280 to 328 s each on one H100.", "DD-r²SCAN relaxation and search for lower states of the perfect supercell, in the DFT code (160 atoms): 51 s on one H200.", "DD-r²SCAN relaxation and search for lower states, in the DFT code, 2 runs (160 atoms): 56 to 85 s each on one H100.", "r²SCAN relaxation and search for lower states of the perfect supercell, in the DFT code (160 atoms): 117 s on 16 vCPUs (AMD EPYC).", "r²SCAN relaxation and search for lower states, in the DFT code, 2 runs (160 atoms): 274 to 805 s each on 16 vCPUs (AMD EPYC 9755)."]}